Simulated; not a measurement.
{"series": "Pairs of Mg on a site of Hf with a defect on a site of O in polar Hf0.5Zr0.5O2 with its cations ordered, at the charge -1", "what_changes": "the partner", "about": "These values are gathered from the members' own records, and the series may have further members that aren't given here. A pair of members is compared in the methods that have both. The methods disagree on it if two put it in opposite orders, each by more than any stated margin, and it's otherwise too close to tell if one is within that margin. Signs are counted likewise. A percentage is null where the mean size is within the margin. Agreement between methods doesn't show that they're right.", "quantities": [{"quantity": "the relaxation volume with the Fermi level tied to the valence band's edge, in Å³", "methods_and_checks": ["Plane-wave PAW DFT, from supercells' stresses, with each method on its own lattice. Against measurements, and as a share of their mean size, HSE06 missed the volumes of 12 dopants in Si, Ge, GaAs and diamond by 20% on average, the pressure shifts of 16 levels in Si, Ge, GaAs and InP by 19%, and the traceless dipoles of 6 defects in Si and diamond by 26%, with every clear sign right. Most of those levels' shifts are largely the band's own. No other host was checked, and so no oxide or nitride."], "members": [{"member": "C on a site of O", "HSE06": 5.9, "DD-r²SCAN": 5.7, "r²SCAN": 6.0}, {"member": "F on a site of O", "HSE06": 0.8, "DD-r²SCAN": 0.7, "r²SCAN": 0.7}, {"member": "a vacancy of O", "HSE06": 0.5, "DD-r²SCAN": 0.6, "r²SCAN": 0.6}], "agreement": {"margin": 0.7, "all methods": {"on_each_member's_sign": {"agree": 1, "disagree": 0, "too_close_to_tell": 2}, "on_each_pair's_order": {"agree": 2, "disagree": 0, "too_close_to_tell": 1}}, "DD-r²SCAN against HSE06": {"on_each_member's_sign": {"agree": 1, "disagree": 0, "too_close_to_tell": 2}, "on_each_pair's_order": {"agree": 2, "disagree": 0, "too_close_to_tell": 1}, "mean_difference": -0.0667, "mean_absolute_difference_as_percent_of_the_mean_size": 5.6, "mean_absolute_difference_in_changes_between_members_as_percent_of_their_mean_size": 5.6}, "r²SCAN against HSE06": {"on_each_member's_sign": {"agree": 1, "disagree": 0, "too_close_to_tell": 2}, "on_each_pair's_order": {"agree": 2, "disagree": 0, "too_close_to_tell": 1}, "mean_difference": 0.0333, "mean_absolute_difference_as_percent_of_the_mean_size": 4.2, "mean_absolute_difference_in_changes_between_members_as_percent_of_their_mean_size": 3.7}}}]}